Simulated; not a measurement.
{"material": "amorphous Ge₁₆Sb₁₄Se₇₀", "family": "chalcogenide glasses", "design": {"Ge": 16, "As": 0, "Sb": 14, "Si": 0, "Ga": 0, "chalcogens": {"Se": 100}}, "nominal_atomic_percent": {"Ge": 16, "Sb": 14, "Se": 70.0}, "method": "One small cell of this glass, which a learned potential quenched from the melt. r²SCAN-D3 in the DFT code relaxed the atoms without spin, in a cell whose volume the potential had set, and HSE06 was run on the result. A gap lies between a cell's highest filled and lowest empty levels at Γ. The gap without tail states leaves about four orbitals per hundred atoms out of each band. The formation energy is from the elements' crystals, with no correction. The quench is many orders of magnitude faster than any real melt's, and the glass has no hydrogen or pores, so a deposited film may be denser or lighter. This composition may crystallise or unmix when it is really melted. In tests r²SCAN-D3 lowered the potential's resting cells by 20 to 75 meV/atom, so the potential's structures are approximate.", "check_against_measurements": "None of these values has been checked against measurements.", "atoms_in_the_cell": {"Ge": 13, "Sb": 12, "Se": 57}, "shows_crystalline_order": false, "formation_energy_ev_per_atom": -0.158, "relaxation": {"converged": true, "steps": 25, "energy_change_ev": -2.658, "largest_force_left_ev_per_angstrom": 0.059}, "structure_from_the_learned_potential": {"cubic_cell_side_angstrom": 13.729, "positions_angstrom": {"Ge": [[0.56, 6.142, 12.811], [9.765, 2.116, 5.263], [13.128, 3.138, 10.8], [3.44, 4.739, 6.184], [3.519, 1.03, 5.889], [6.697, 10.463, 12.435], [3.881, 12.517, 3.102], [8.247, 11.38, 9.524], [7.031, 0.082, 4.035], [3.339, 11.292, 13.514], [0.912, 9.56, 11.577], [13.614, 12.222, 0.213], [7.55, 5.746, 12.219]], "Sb": [[3.309, 3.086, 9.389], [2.213, 8.46, 7.561], [10.082, 8.137, 6.67], [11.494, 11.231, 8.191], [8.451, 5.114, 6.08], [10.061, 5.279, 10.138], [11.738, 0.576, 2.016], [4.68, 8.345, 4.957], [13.269, 1.021, 8.093], [12.126, 4.106, 3.095], [0.178, 7.403, 2.194], [5.158, 2.558, 2.611]], "Se": [[5.503, 0.004, 9.791], [11.876, 8.54, 8.49], [12.149, 9.65, 4.768], [5.463, 12.316, 13.262], [3.468, 0.748, 1.797], [6.418, 10.028, 10.112], [1.679, 5.74, 7.383], [5.271, 3.816, 0.307], [10.972, 5.72, 6.135], [12.986, 3.606, 8.482], [9.262, 13.551, 4.815], [12.866, 11.56, 5.929], [2.368, 11.117, 8.453], [11.697, 13.45, 13.292], [2.846, 0.794, 8.17], [9.015, 2.834, 7.398], [12.143, 2.239, 5.02], [10.838, 0.221, 8.38], [5.094, 4.058, 7.756], [13.62, 12.601, 2.557], [2.147, 8.957, 5.003], [10.309, 8.947, 1.775], [2.957, 10.57, 2.011], [3.239, 9.522, 11.926], [0.246, 7.401, 10.805], [2.191, 6.913, 0.628], [10.069, 10.813, 10.925], [4.488, 5.806, 4.349], [8.073, 7.48, 4.379], [7.17, 1.078, 1.918], [6.043, 11.688, 3.724], [13.717, 0.86, 10.659], [5.902, 1.353, 5.749], [2.583, 12.751, 5.075], [4.792, 8.183, 7.538], [12.34, 6.223, 0.458], [7.718, 4.163, 10.487], [5.592, 7.06, 12.016], [1.839, 13.024, 12.853], [0.533, 5.388, 3.799], [8.236, 7.016, 8.153], [13.358, 2.508, 1.468], [2.304, 2.901, 5.084], [7.425, 4.701, 0.634], [8.964, 10.919, 7.29], [8.92, 11.108, 12.995], [10.273, 10.477, 3.543], [1.254, 3.983, 12.079], [5.028, 1.927, 11.012], [11.093, 3.531, 11.897], [8.719, 3.642, 3.787], [9.481, 7.072, 11.944], [13.241, 9.913, 13.477], [9.456, 6.893, 2.582], [6.203, 8.509, 0.027], [0.465, 11.187, 9.799], [7.863, 0.009, 9.708]]}}, "structure_relaxed_by_dft": {"cubic_cell_side_angstrom": 13.729, "positions_angstrom": {"Ge": [[0.762, 6.0, 12.973], [9.718, 2.078, 5.105], [13.131, 3.27, 10.889], [3.466, 4.708, 5.508], [3.64, 1.103, 5.696], [6.756, 10.209, 12.617], [4.047, 12.261, 3.349], [8.352, 11.446, 9.838], [7.369, 13.469, 3.858], [3.396, 11.177, 0.026], [0.861, 9.508, 11.8], [13.684, 12.276, 0.255], [7.378, 5.505, 11.917]], "Sb": [[3.252, 3.83, 8.673], [1.821, 8.5, 7.751], [9.979, 8.479, 6.61], [11.527, 11.412, 8.217], [8.337, 5.546, 6.38], [10.238, 5.536, 10.305], [11.758, 0.733, 1.855], [4.396, 8.479, 5.14], [13.149, 1.824, 7.854], [11.955, 4.281, 2.968], [0.439, 7.416, 2.282], [5.608, 2.242, 2.593]], "Se": [[5.69, 13.659, 10.658], [11.811, 8.869, 8.468], [12.339, 9.693, 4.643], [5.632, 11.928, 0.083], [3.784, 0.424, 1.996], [6.362, 10.223, 10.28], [1.683, 5.107, 7.013], [5.157, 3.024, 13.182], [10.851, 6.009, 6.204], [12.817, 4.251, 8.732], [9.511, 13.398, 4.771], [12.549, 11.689, 5.791], [2.314, 10.888, 8.743], [11.884, 13.515, 13.139], [2.993, 1.3, 7.958], [9.12, 2.355, 7.402], [12.07, 2.388, 4.896], [10.72, 0.96, 8.408], [5.226, 4.251, 7.045], [13.585, 12.735, 2.557], [1.837, 9.05, 5.196], [9.887, 8.627, 1.79], [2.828, 10.513, 2.271], [3.164, 9.358, 12.278], [0.448, 7.319, 10.976], [2.414, 6.474, 0.831], [10.063, 10.442, 11.159], [4.166, 6.183, 3.85], [7.703, 7.414, 4.546], [7.524, 0.696, 1.724], [6.235, 11.414, 3.937], [0.058, 1.078, 10.308], [6.072, 1.449, 5.153], [2.861, 12.633, 5.377], [4.409, 8.049, 7.679], [12.504, 6.339, 0.526], [7.96, 4.28, 9.976], [5.38, 6.798, 11.86], [2.011, 12.944, 12.976], [0.203, 5.553, 4.047], [8.007, 7.572, 8.062], [13.315, 2.733, 1.399], [2.734, 2.795, 4.26], [7.275, 3.879, 13.684], [8.929, 11.305, 7.563], [8.949, 11.026, 13.14], [10.261, 10.215, 3.364], [1.372, 3.913, 12.055], [5.153, 2.129, 10.924], [11.187, 3.818, 12.078], [8.514, 3.554, 3.82], [9.193, 6.912, 12.303], [13.197, 9.956, 13.651], [8.933, 6.623, 2.724], [6.096, 8.115, 13.638], [0.435, 11.142, 10.1], [8.081, 0.012, 10.484]]}}, "run_times": ["a learned potential's quench at 0.5 K/ps in LAMMPS, 4 melts to a run, 4 runs (400 atoms): 5,818 to 7,084 s each on 4 vCPUs (AMD EPYC).", "a learned potential's quench of 6 small cells in LAMMPS (82 atoms): 278 s on 4 vCPUs (AMD EPYC).", "r²SCAN-D3 relaxation, 6 runs (78 to 83 atoms): 193 to 375 s each on 16 vCPUs (AMD EPYC, Intel Xeon).", "r²SCAN-D3 single point, 6 runs (78 to 83 atoms): 11 to 40 s each on 16 vCPUs (AMD EPYC, Intel Xeon).", "HSE06 single point, 6 runs (78 to 83 atoms): 35 to 69 s each on 16 vCPUs (AMD EPYC, Intel Xeon)."]}